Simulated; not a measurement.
{"material": "P6/mmm YSi₂(10-11) on Fm-3m GeTe(100)", "family": "metals on semiconductors and insulators", "design": {"substrate": "GeTe Fm-3m", "film": "YSi2 P6/mmm", "fit": 1}, "method": "One abrupt interface between two stoichiometric slabs in vacuum, at 0 K, with the film strained to the substrate. Indices are on the axes of each space group's standard setting. Each crystal was relaxed beforehand in r²SCAN+rVV10 in VASP. The learned potential PET-MAD ranked its faces and endings, and with D3 chose the arrangement, and but for magnetic metals and some other magnets set the film's thinning and inner displacements and each slab's far face, which DFT holds as they are. r²SCAN+rVV10 in our DFT code (PAW, 480 eV, dipole correction) relaxed up to 6 Å on each side of the interface, and the same atoms of each slab alone, for up to three pairs of endings. The values are those of the pair with the highest work of separation less the cost of its two cuts, which is the potential's less what the bare slabs gain in DFT. Band edges are those of the unstrained bulk crystals in HSE06, plus any spin–orbit shift from r²SCAN in VASP, lined up by the atoms' potentials in each slab's middle, and followed to the interface along any field there.", "check_against_measurements": {"summary": "The barriers were compared with published measurements on 249 pairs, whatever face was measured and with a pair's two barriers related by its measured gap, and were 0.45 eV off for electrons and 0.53 for holes (root mean square), with the largest misses on wide gaps. Their differences between two substrates under one metal beat predicting none, though for electrons only narrowly without the gaps of over 5 eV, but those between two metals on one substrate didn't: they were 0.44 eV off against 0.38, though 70% of those measured at 0.2 eV or more had the right sign. The works were compared with those of 62 pairs, mostly from liquid drops on ceramics or glass and then raised by 28% (the median by which the solid metals' calculated surface energies exceed their liquids' measured surface tensions), and were 0.76 J/m² too high on average, most of all on nitrides, SiC and diamond, and their differences were worse than predicting none (1.04 against 0.54 J/m²). The dipole is unchecked. Where two metals' barriers were calculated to differ by 0.65 eV or more, the measured difference was typically a third of that, so a ranking of metals is the calculation's, and may not hold in real contacts. The 25 electron barriers that were calculated at 0.6 eV or less, with 1.5 eV or more for holes, were 0.5 eV too low on average. About a fifth of the library was added after this comparison: most of its magnets, ordered alloys and semimetals, every crystal of over 24 atoms, and those with Pr, Nd or a noble gas. Eleven electron barriers with those metals, seven of them Cr's, were then 0.77 eV off, or 0.43 without Cr on BN, which was 2.2 eV too low. Three more were stopped unfinished.", "properties": {"electron barrier": {"bar": "missed, with an error in a change of substrate of 0.63 eV, against a bar of 0.40 and 1.31 for predicting no change", "least_change_taken_as_resolved": "0.65 eV"}, "hole barrier": {"bar": "missed, with an error in a change of substrate of 0.80 eV, against a bar of 0.40 and 1.71 for predicting no change", "least_change_taken_as_resolved": "0.8 eV"}}, "failed": {"a barrier's change between two metals on one substrate": "an error of 0.44 eV, against a bar of 0.40 and 0.38 for predicting no change", "work of separation": "an error in a change of 1.04 J/m², against a bar of 0.45 and 0.54 for predicting no change"}}, "known_limit": "Against measurements of liquid metals on crystals with a gap, this method's works of separation did worse than predicting no change. They are those of ideal, clean faces, and can be many times the measured ones, above all on diamond, SiC and nitrides. Our DFT code often warns that a k-mesh, which is shifted off Γ, lacks the crystal's symmetry. For 107 bulk crystals with that warning, the HSE06 gaps were within 0.1 eV of VASP's. Its effect on the slabs is untested.", "warnings": ["Spin–orbit coupling may close or invert GeTe's gap, which these edges don't allow for, so they may be out by a few tenths of an eV.", "Nothing tests how far the two crystals would react in time, or whether this interface could be grown. Other faces, endings or oxygen contents can give very different values."], "caution": "Some of these results are doubtful; see the notes after them.", "substrate": {"formula": "GeTe", "space_group": "Fm-3m", "lattice_lengths_A": [5.945, 5.945, 5.945], "face": "(100)", "cells_in_the_ending": 1, "outer_planes_before_relaxing": "GeTe, GeTe at 3.0 Å", "on_the_relaxed_bare_face": "each element's outermost atom lies at a depth of 0.0 Å for Te and 0.2 Å for Ge", "hse06_gap_eV": 0.28, "r2scan_rvv10_gap_without_spin_orbit_coupling_eV": 0.12, "spin_orbit_coupling_included": true, "bare_ionisation_energy_eV": 4.29, "bare_electron_affinity_eV": 4.01}, "film": {"formula": "YSi2", "space_group": "P6/mmm", "lattice_lengths_A": [4.067, 4.067, 3.975], "face": "(10-11)", "cells_in_the_ending": 1, "outer_planes_before_relaxing": "Si, Y at 0.4 Å, Si at 0.9 Å, Si at 2.6 Å", "on_the_relaxed_bare_face": "each element's outermost atom lies at a depth of 0.0 Å for Si and 0.7 Å for Y", "note": "The lattice lengths are the unstrained crystal's, and the bare levels the strained film's.", "bare_work_function_eV": 4.15}, "fit": "4 cells of YSi₂(10-11) on 5 of GeTe(100), with [1-210] along [011], in 88.3 Å² and 140 atoms; the film is strained by +3.4% and −1.1% in the plane and −0.9% along its normal", "values": {"electron_barrier_eV": 0.25, "hole_barrier_eV": 0.03, "work_of_separation_J_per_m2": 0.76, "shortest_distance_across_A": 2.49, "interface_dipole_eV": -0.11}, "standard_errors": {"electron_barrier_eV": 0.2, "hole_barrier_eV": 0.2, "interface_dipole_eV": 0.2}, "definitions": {"electron_barrier_eV": "The substrate's conduction edge less the Fermi level.", "hole_barrier_eV": "The Fermi level less the substrate's valence edge.", "work_of_separation_J_per_m2": "The energy to part the interface into two relaxed slabs, with the film still strained.", "shortest_distance_across_A": "The shortest distance between an atom of the substrate and one of the film.", "interface_dipole_eV": "How far joining raises the film's levels against the substrate's, from where a common vacuum level puts them.", "standard_errors": "Rough allowances for tied endings, a field in a slab, charge in r²SCAN's bands or a semimetal's gap on the k-mesh. They aren't statistical, and leave out the method's own error."}, "search": ["the learned potential PET-MAD, with D3's dispersion, relaxed 32 placings, and has a work of separation of 0.84 J/m² for this one", "GeTe ends, before relaxing and in one cell of its face, in GeTe, GeTe at 3.0 Å", "YSi₂ ends, before relaxing and in one cell of its face, in Si, Y at 0.4 Å, Si at 0.9 Å, Si at 2.6 Å"], "other_endings": [], "bonding": "shortest distance across 2.49 Å (Si–Ge, the film's atom first); contacts within 1.17 times their covalent radii and 0.7 Å of both atoms' shortest: Si–Ge 4.5 per nm² at 2.49–2.57 Å, Si–Te 1.1 per nm² at 2.69 Å, Y–Te 4.5 per nm² at 3.10–3.37 Å, Y–Ge 1.1 per nm² at 3.17 Å", "structure": {"cell_A": [[4.204, 0.0, 0.0], [0.0, 21.018, 0.0], [0.0, 0.0, 48.0]], "symbols": "Ge Te Ge Te Ge Te Ge Te Ge Te Ge Te Ge Te Ge Te Ge Te Ge Te Ge Te Ge Te Ge Te Ge Te Ge Te Ge Te Ge Te Ge Te Ge Te Ge Te Ge Te Ge Te Ge Te Ge Te Ge Te Ge Te Ge Te Ge Te Ge Te Ge Te Ge Te Ge Te Ge Te Ge Te Ge Te Ge Te Ge Te Ge Te Ge Te Ge Te Si Y Si Si Y Si Si Y Si Si Y Si Si Y Si Si Y Si Si Y Si Si Y Si Si Y Si Si Y Si Si Y Si Si Y Si Si Y Si Si Y Si Si Y Si Si Y Si Si Y Si Si Y Si Si Y Si Si Y Si", "substrate_atoms": 80, "positions_from_the_learned_potential_A": [[2.1, 2.27, 6.77], [0.0, 20.9, 6.6], [4.2, 0.09, 9.43], [2.1, 2.0, 9.55], [2.1, 2.1, 12.57], [0.0, 0.0, 12.57], [0.0, 0.0, 15.54], [2.1, 2.1, 15.54], [2.1, 2.1, 18.52], [0.0, 0.0, 18.52], [0.0, 0.0, 21.49], [2.1, 2.1, 21.49], [1.89, 2.14, 24.44], [0.05, 20.95, 24.42], [4.16, 20.74, 27.62], [2.09, 1.62, 27.81], [2.1, 6.47, 6.77], [0.0, 4.08, 6.6], [4.2, 4.3, 9.43], [2.1, 6.2, 9.55], [2.1, 6.31, 12.57], [0.0, 4.2, 12.57], [0.0, 4.2, 15.54], [2.1, 6.31, 15.54], [2.1, 6.31, 18.52], [0.0, 4.2, 18.52], [0.0, 4.2, 21.49], [2.1, 6.31, 21.49], [1.91, 6.31, 24.38], [0.05, 4.23, 24.49], [3.86, 4.72, 28.5], [2.12, 6.69, 27.52], [2.1, 10.68, 6.77], [0.0, 8.29, 6.6], [4.2, 8.5, 9.43], [2.1, 10.41, 9.55], [2.1, 10.51, 12.57], [0.0, 8.41, 12.57], [0.0, 8.41, 15.54], [2.1, 10.51, 15.54], [2.1, 10.51, 18.52], [0.0, 8.41, 18.52], [0.0, 8.41, 21.49], [2.1, 10.51, 21.49], [1.98, 10.49, 24.49], [0.06, 8.46, 24.4], [4.07, 8.7, 27.58], [2.12, 10.71, 27.31], [2.1, 14.88, 6.77], [0.0, 12.49, 6.6], [4.2, 12.7, 9.43], [2.1, 14.61, 9.55], [2.1, 14.71, 12.57], [0.0, 12.61, 12.57], [0.0, 12.61, 15.54], [2.1, 14.71, 15.54], [2.1, 14.71, 18.52], [0.0, 12.61, 18.52], [0.0, 12.61, 21.49], [2.1, 14.71, 21.49], [1.96, 14.69, 24.35], [0.06, 12.62, 24.46], [4.07, 12.7, 27.38], [2.13, 14.69, 27.23], [2.1, 19.08, 6.77], [0.0, 16.69, 6.6], [4.2, 16.91, 9.43], [2.1, 18.82, 9.55], [2.1, 18.92, 12.57], [0.0, 16.81, 12.57], [0.0, 16.81, 15.54], [2.1, 18.92, 15.54], [2.1, 18.92, 18.52], [0.0, 16.81, 18.52], [0.0, 16.81, 21.49], [2.1, 18.92, 21.49], [1.96, 18.92, 24.4], [0.06, 16.77, 24.46], [4.13, 16.74, 27.3], [2.12, 18.65, 27.41], [0.02, 3.16, 41.4], [2.12, 5.36, 40.73], [2.12, 2.34, 40.58], [0.02, 6.19, 38.65], [0.01, 3.15, 38.24], [2.12, 5.43, 37.83], [2.12, 3.87, 36.08], [0.02, 6.12, 35.66], [0.02, 3.12, 35.24], [0.03, 1.57, 33.45], [2.15, 3.85, 33.1], [0.02, 6.1, 32.72], [0.05, 4.58, 30.97], [2.1, 6.83, 30.59], [2.14, 3.76, 30.07], [0.02, 13.67, 41.4], [2.12, 15.87, 40.73], [2.12, 12.85, 40.58], [0.02, 16.7, 38.65], [0.01, 13.66, 38.24], [2.12, 15.94, 37.83], [2.12, 14.38, 36.08], [0.02, 16.62, 35.66], [0.02, 13.62, 35.24], [0.01, 12.07, 33.47], [2.11, 14.36, 33.1], [0.0, 16.58, 32.59], [4.2, 15.11, 30.71], [2.09, 17.4, 30.44], [2.1, 14.21, 29.91], [2.12, 8.42, 41.4], [0.01, 10.61, 40.73], [0.02, 7.6, 40.58], [2.12, 11.45, 38.65], [2.12, 8.41, 38.24], [0.02, 10.69, 37.83], [0.02, 9.12, 36.08], [2.12, 11.37, 35.66], [2.12, 8.37, 35.24], [2.12, 6.83, 33.52], [0.01, 9.1, 33.11], [2.1, 11.33, 32.64], [2.1, 9.86, 30.8], [0.0, 12.09, 30.5], [4.19, 8.98, 30.08], [2.12, 18.93, 41.4], [0.01, 0.11, 40.73], [0.02, 18.11, 40.58], [2.12, 0.94, 38.65], [2.12, 18.92, 38.24], [0.02, 0.18, 37.83], [0.02, 19.63, 36.08], [2.12, 0.86, 35.66], [2.12, 18.88, 35.24], [2.11, 17.32, 33.45], [0.01, 19.6, 33.1], [2.13, 0.83, 32.66], [2.1, 20.33, 30.9], [0.02, 1.62, 30.4], [4.2, 19.63, 29.94]], "relaxed_positions_A": [[2.1, 2.27, 6.77], [0.0, 20.9, 6.6], [4.2, 0.09, 9.43], [2.1, 2.0, 9.55], [2.1, 2.1, 12.57], [0.0, 0.0, 12.57], [0.0, 0.0, 15.54], [2.1, 2.1, 15.54], [2.1, 2.1, 18.52], [0.0, 0.0, 18.52], [0.0, 0.0, 21.49], [2.1, 2.1, 21.49], [1.9, 2.16, 24.35], [0.02, 21.01, 24.39], [4.16, 20.78, 27.61], [2.07, 1.67, 27.86], [2.1, 6.47, 6.77], [0.0, 4.08, 6.6], [4.2, 4.3, 9.43], [2.1, 6.2, 9.55], [2.1, 6.31, 12.57], [0.0, 4.2, 12.57], [0.0, 4.2, 15.54], [2.1, 6.31, 15.54], [2.1, 6.31, 18.52], [0.0, 4.2, 18.52], [0.0, 4.2, 21.49], [2.1, 6.31, 21.49], [1.91, 6.31, 24.39], [0.01, 4.2, 24.47], [3.74, 4.69, 28.45], [2.07, 6.7, 27.48], [2.1, 10.68, 6.77], [0.0, 8.29, 6.6], [4.2, 8.5, 9.43], [2.1, 10.41, 9.55], [2.1, 10.51, 12.57], [0.0, 8.41, 12.57], [0.0, 8.41, 15.54], [2.1, 10.51, 15.54], [2.1, 10.51, 18.52], [0.0, 8.41, 18.52], [0.0, 8.41, 21.49], [2.1, 10.51, 21.49], [1.94, 10.5, 24.49], [0.01, 8.43, 24.4], [4.03, 8.72, 27.56], [2.1, 10.71, 27.32], [2.1, 14.88, 6.77], [0.0, 12.49, 6.6], [4.2, 12.7, 9.43], [2.1, 14.61, 9.55], [2.1, 14.71, 12.57], [0.0, 12.61, 12.57], [0.0, 12.61, 15.54], [2.1, 14.71, 15.54], [2.1, 14.71, 18.52], [0.0, 12.61, 18.52], [0.0, 12.61, 21.49], [2.1, 14.71, 21.49], [1.94, 14.69, 24.33], [0.01, 12.62, 24.45], [4.03, 12.76, 27.45], [2.09, 14.72, 27.24], [2.1, 19.08, 6.77], [0.0, 16.69, 6.6], [4.2, 16.91, 9.43], [2.1, 18.82, 9.55], [2.1, 18.92, 12.57], [0.0, 16.81, 12.57], [0.0, 16.81, 15.54], [2.1, 18.92, 15.54], [2.1, 18.92, 18.52], [0.0, 16.81, 18.52], [0.0, 16.81, 21.49], [2.1, 18.92, 21.49], [1.94, 18.98, 24.38], [0.02, 16.8, 24.44], [4.13, 16.78, 27.3], [2.1, 18.67, 27.45], [0.02, 3.07, 41.38], [2.11, 5.27, 40.7], [2.12, 2.25, 40.55], [0.02, 6.1, 38.63], [0.01, 3.07, 38.22], [2.12, 5.35, 37.81], [2.12, 3.78, 36.06], [0.01, 6.03, 35.63], [0.01, 3.03, 35.21], [0.03, 1.56, 33.39], [2.15, 3.85, 33.09], [0.03, 6.1, 32.72], [0.06, 4.62, 30.92], [2.11, 6.8, 30.58], [2.15, 3.81, 30.14], [0.02, 13.58, 41.38], [2.11, 15.78, 40.7], [2.12, 12.76, 40.55], [0.02, 16.61, 38.63], [0.01, 13.58, 38.22], [2.12, 15.86, 37.81], [2.12, 14.29, 36.06], [0.01, 16.54, 35.63], [0.01, 13.54, 35.21], [0.01, 12.04, 33.43], [2.11, 14.33, 33.1], [-0.0, 16.58, 32.59], [4.21, 15.16, 30.7], [2.1, 17.4, 30.46], [2.12, 14.14, 29.87], [2.12, 8.33, 41.38], [0.01, 10.53, 40.7], [0.02, 7.51, 40.55], [2.12, 11.36, 38.63], [2.11, 8.32, 38.22], [0.01, 10.6, 37.81], [0.01, 9.03, 36.06], [2.11, 11.28, 35.63], [2.11, 8.28, 35.21], [2.13, 6.8, 33.46], [0.01, 9.07, 33.12], [2.11, 11.33, 32.65], [2.1, 9.87, 30.82], [0.01, 12.03, 30.54], [4.19, 8.98, 30.07], [2.12, 18.84, 41.38], [0.01, 0.02, 40.7], [0.02, 18.02, 40.55], [2.12, 0.85, 38.63], [2.11, 18.83, 38.22], [0.01, 0.09, 37.81], [0.01, 19.54, 36.06], [2.11, 0.77, 35.63], [2.11, 18.79, 35.21], [2.1, 17.29, 33.42], [-0.0, 19.57, 33.11], [2.13, 0.83, 32.68], [2.11, 20.37, 30.93], [0.04, 1.61, 30.44], [4.2, 19.64, 29.92]], "largest_force_eV_per_A": 0.044}, "notes_on_the_results": {"warnings": ["The Fermi level has reached r²SCAN's own valence band, whose carriers hold it back, so the barriers are less sure. The edges are read just behind the relaxed atoms.", "The joined cell has rearranged, moving an atom of Ge in GeTe by 1.2 Å, and another search could end elsewhere."]}, "run_times": ["structure search with the learned potential PET-MAD and D3 (140 atoms): 307 s on 16 vCPUs (AMD EPYC).", "r²SCAN+rVV10 potentials and edges of a bulk crystal in our DFT code (2 atoms): 3 s on 16 vCPUs (AMD EPYC).", "HSE06 band edges of a bulk crystal in our DFT code (2 atoms): 5 s on 16 vCPUs (AMD EPYC).", "r²SCAN+rVV10 relaxation of a slab in our DFT code, 3 runs (60 to 140 atoms): 88 to 643 s each on 16 vCPUs (AMD EPYC).", "r²SCAN+rVV10 single point of a slab in our DFT code, 3 runs (60 to 140 atoms): 38 to 334 s each on 16 vCPUs (AMD EPYC, Intel Xeon)."]}